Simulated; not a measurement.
{"material": "amorphous Mg₄₈Si₄₅Ti₇ oxynitride with 12% N", "family": "silicate, aluminate and oxynitride glasses", "design": {"Al": 0, "Mg": 48, "Sr": 0, "La": 0, "Y": 0, "Sc": 0, "Ta": 0, "Ti": 7, "nitrogen": 12}, "nominal_atomic_percent": {"Mg": 19.72, "Si": 18.49, "Ti": 2.88, "O": 51.84, "N": 7.07}, "method": "One small cell of this glass, which a learned potential quenched from the melt. r²SCAN in the DFT code relaxed the atoms without spin, in a cell whose volume the potential had set, and HSE06 was run on the result. A gap lies between a cell's highest filled and lowest empty levels at Γ, so tail and defect states count. The formation energy is from the elements' crystals and O₂ and N₂ molecules, with no correction. The quench is many orders of magnitude faster than any real melt's, and the glass has no hydrogen or pores, so a deposited film may be denser or lighter. This composition may crystallise, unmix or lose nitrogen when it is really melted.", "check_against_measurements": "None of these values has been checked against measurements.", "atoms_in_the_cell": {"Mg": 16, "N": 6, "O": 41, "Si": 15, "Ti": 2}, "shows_crystalline_order": false, "formation_energy_ev_per_atom": -2.693, "r2scan_gap_ev": 2.565, "hse06_gap_ev": 3.746, "relaxation": {"converged": true, "steps": 5, "energy_change_ev": -0.116, "largest_force_left_ev_per_angstrom": 0.046}, "structure_from_the_learned_potential": {"cubic_cell_side_angstrom": 9.954, "positions_angstrom": {"Mg": [[3.658, 1.366, 5.434], [1.658, 3.448, 6.493], [5.637, 4.774, 7.611], [7.914, 7.416, 2.428], [2.382, 7.813, 1.201], [7.229, 8.416, 9.844], [0.842, 3.146, 0.493], [0.37, 5.196, 3.97], [8.796, 4.125, 6.564], [2.962, 5.496, 9.202], [3.712, 0.733, 1.785], [0.338, 0.89, 5.956], [5.928, 1.788, 9.606], [1.336, 9.466, 3.699], [0.239, 8.104, 8.785], [2.715, 4.968, 2.188]], "N": [[8.494, 9.551, 1.922], [7.072, 1.194, 3.953], [9.365, 4.47, 0.231], [5.857, 9.628, 8.719], [7.773, 0.707, 6.831], [2.147, 7.408, 5.86]], "O": [[2.299, 9.936, 5.409], [4.49, 7.498, 4.546], [8.586, 4.518, 4.608], [0.062, 1.426, 0.1], [8.715, 9.558, 9.19], [6.579, 4.629, 0.447], [6.385, 8.224, 6.311], [3.838, 8.926, 0.597], [2.421, 8.038, 3.125], [0.962, 8.959, 0.556], [3.37, 9.011, 7.779], [1.88, 1.014, 2.571], [3.695, 1.152, 9.46], [9.861, 2.466, 7.223], [1.293, 2.453, 4.812], [4.966, 6.125, 8.909], [6.041, 3.62, 3.186], [6.978, 6.72, 4.047], [2.914, 2.124, 7.11], [9.48, 6.216, 2.472], [1.557, 6.026, 0.874], [8.989, 7.132, 0.076], [2.506, 3.493, 9.464], [6.41, 7.166, 1.098], [9.419, 2.005, 2.902], [4.344, 1.59, 3.642], [1.376, 3.623, 2.4], [0.746, 9.382, 7.334], [1.485, 6.717, 8.284], [2.926, 4.955, 7.116], [6.801, 3.176, 5.837], [4.989, 3.104, 8.464], [9.524, 9.902, 4.407], [0.558, 5.144, 6.17], [7.701, 2.537, 9.262], [4.17, 5.646, 1.264], [7.645, 4.784, 7.983], [5.806, 5.606, 5.844], [2.446, 5.598, 3.988], [5.445, 0.774, 6.133], [5.627, 1.478, 1.513]], "Si": [[5.551, 5.93, 0.48], [2.918, 7.105, 4.359], [9.822, 5.957, 0.874], [3.478, 2.548, 8.556], [1.762, 6.058, 6.833], [8.564, 0.639, 3.27], [1.055, 2.267, 3.216], [6.352, 9.663, 7.096], [6.871, 1.574, 5.623], [9.604, 9.881, 0.669], [7.884, 4.218, 9.491], [2.163, 8.911, 6.679], [4.187, 9.521, 9.098], [5.903, 7.119, 5.215], [5.798, 1.994, 3.037]], "Ti": [[8.872, 1.399, 8.38], [6.845, 4.65, 4.456]]}}, "structure_relaxed_by_dft": {"cubic_cell_side_angstrom": 9.954, "positions_angstrom": {"Mg": [[3.646, 1.362, 5.426], [1.669, 3.465, 6.463], [5.623, 4.801, 7.626], [7.903, 7.433, 2.408], [2.367, 7.815, 1.205], [7.235, 8.425, 9.836], [0.832, 3.15, 0.486], [0.376, 5.219, 3.986], [8.787, 4.178, 6.599], [2.955, 5.493, 9.201], [3.723, 0.716, 1.804], [0.371, 0.879, 5.969], [5.908, 1.806, 9.596], [1.34, 9.434, 3.724], [0.221, 8.093, 8.779], [2.721, 4.956, 2.19]], "N": [[8.524, 9.552, 1.929], [7.081, 1.17, 3.959], [9.362, 4.475, 0.237], [5.837, 9.621, 8.719], [7.766, 0.681, 6.846], [2.136, 7.399, 5.846]], "O": [[2.304, 9.93, 5.418], [4.492, 7.456, 4.543], [8.604, 4.49, 4.616], [0.039, 1.426, 0.075], [8.712, 9.561, 9.182], [6.568, 4.653, 0.445], [6.358, 8.214, 6.302], [3.837, 8.924, 0.599], [2.432, 8.031, 3.128], [0.965, 8.957, 0.523], [3.354, 9.016, 7.784], [1.888, 0.983, 2.59], [3.711, 1.165, 9.462], [9.831, 2.47, 7.227], [1.307, 2.446, 4.802], [4.939, 6.136, 8.922], [6.127, 3.607, 3.182], [6.974, 6.706, 4.038], [2.896, 2.12, 7.105], [9.475, 6.22, 2.49], [1.549, 6.031, 0.879], [8.975, 7.126, 0.093], [2.494, 3.494, 9.444], [6.389, 7.196, 1.089], [9.431, 2.017, 2.886], [4.368, 1.646, 3.651], [1.415, 3.584, 2.375], [0.738, 9.35, 7.316], [1.479, 6.701, 8.283], [2.926, 4.95, 7.111], [6.801, 3.162, 5.854], [4.97, 3.123, 8.447], [9.542, 9.923, 4.424], [0.563, 5.146, 6.171], [7.684, 2.567, 9.214], [4.179, 5.644, 1.296], [7.633, 4.847, 8.006], [5.828, 5.587, 5.848], [2.434, 5.585, 3.986], [5.443, 0.773, 6.126], [5.642, 1.482, 1.514]], "Si": [[5.532, 5.952, 0.485], [2.919, 7.084, 4.351], [9.817, 5.959, 0.891], [3.468, 2.553, 8.549], [1.77, 6.055, 6.838], [8.587, 0.645, 3.272], [1.068, 2.25, 3.208], [6.334, 9.654, 7.098], [6.881, 1.561, 5.633], [9.609, 9.874, 0.654], [7.877, 4.259, 9.501], [2.156, 8.898, 6.675], [4.164, 9.528, 9.099], [5.907, 7.089, 5.213], [5.83, 1.99, 3.032]], "Ti": [[8.856, 1.425, 8.385], [6.883, 4.646, 4.456]]}}, "run_times": ["a learned potential's quench at 7 K/ps in LAMMPS, 4 melts to a run, 4 runs (397 to 399 atoms): 3,172 to 4,195 s each on 4 vCPUs (AMD EPYC).", "a learned potential's quench of 6 small cells in LAMMPS (80 atoms): 386 s on 4 vCPUs (AMD EPYC).", "r²SCAN relaxation, 6 runs (80 to 83 atoms): 23 to 124 s each on 16 vCPUs (Intel Xeon).", "r²SCAN single point, 6 runs (80 to 83 atoms): 7 to 27 s each on 16 vCPUs (Intel Xeon).", "HSE06 single point, 6 runs (80 to 83 atoms): 18 to 34 s each on 16 vCPUs (Intel Xeon)."]}